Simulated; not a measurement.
{"material": "R-3m KLuS₂(10-14) on Pbcm PbO(100)", "family": "junctions of semiconductors and insulators", "design": {"substrate": "PbO", "film": "KLuS2", "fit": 1}, "method": "One abrupt interface between two stoichiometric slabs in vacuum, at 0 K, with the film strained to the substrate. Indices are on the axes of each space group's standard setting. Each crystal was relaxed beforehand in r²SCAN+rVV10 in VASP. The learned potential PET-MAD ranked its faces and endings, and with D3 chose the arrangement, and but for magnetic metals and some other magnets set the film's thinning and inner displacements and each slab's far face, which DFT holds as they are. r²SCAN+rVV10 in our DFT code (PAW, 480 eV, dipole correction) relaxed up to 6 Å on each side of the interface, and the same atoms of each slab alone, for up to three pairs of endings. The values are those of the pair with the highest work of separation less the cost of its two cuts, which is the potential's less what the bare slabs gain in DFT. Band edges are those of the unstrained bulk crystals in HSE06, plus any spin–orbit shift from r²SCAN in VASP, lined up by the atoms' potentials in each slab's middle, and followed to the interface along any field there.", "check_against_measurements": {"summary": "The valence offsets were compared with published measurements on 103 pairs, whatever face was measured, and the conduction offsets on 40, many of them derived from measured gaps. They were 0.91 and 0.93 eV off (root mean square). Half of the valence offsets were within 0.38 eV, but 19 missed by over 1 eV, and the worst by 3.9 eV. Sorted afterwards, those with a face that is said to be made neutral by a partly filled plane, or with a warning of a field, did no better than predicting no change, and those with a gap of over 6 eV were about 1.2 eV off. The work and the dipole are unchecked. About a fifth of the library was added after this comparison: most of its magnets, ordered alloys and semimetals, every crystal of over 24 atoms, and those with Pr, Nd or a noble gas.", "properties": {"valence offset": {"bar": "missed, with a mean error in a change of 0.92 eV, against a bar of 0.35 and 1.76 for predicting no change", "least_change_taken_as_resolved": "0.95 eV"}, "conduction offset": {"bar": "missed, with a mean error in a change of 0.70 eV, against a bar of 0.35 and 1.42 for predicting no change", "least_change_taken_as_resolved": "0.95 eV"}}}, "known_limit": "Where our DFT code holds a lanthanide's 4f shell in the core, it uses pslibrary's PAW files with an added f projector. That projector was set by agreement with VASP, so a repeat in VASP isn't wholly independent.", "warnings": ["The 4f electrons of Lu are held in the core, as for a trivalent atom, by pslibrary's PAW files with an added f projector that was set by agreement with VASP.", "Nothing tests how far the two crystals would react in time, or whether this interface could be grown. Other faces, endings or oxygen contents can give very different values."], "substrate": {"formula": "PbO", "space_group": "Pbcm", "lattice_lengths_A": [5.915, 5.502, 4.724], "face": "(100)", "cells_in_the_ending": 1, "outer_planes_before_relaxing": "Pb₂, O₂ at 0.6 Å, O₂ at 2.2 Å, Pb₂ at 2.7 Å", "on_the_relaxed_bare_face": "each element's outermost atom lies at a depth of 0.0 Å for Pb and 0.6 Å for O", "hse06_gap_eV": 2.9, "r2scan_rvv10_gap_without_spin_orbit_coupling_eV": 2.45, "spin_orbit_coupling_included": true, "bare_ionisation_energy_eV": 5.44, "bare_electron_affinity_eV": 2.54}, "film": {"formula": "KLuS2", "space_group": "R-3m", "lattice_lengths_A": [3.928, 3.928, 21.756], "face": "(10-14)", "cells_in_the_ending": 1, "outer_planes_before_relaxing": "KLuS, S at 0.4 Å, KLuS at 3.0 Å", "on_the_relaxed_bare_face": "each element's outermost atom lies at a depth of 0.0 Å for K, 0.0 Å for S and 0.4 Å for Lu", "note": "The lattice lengths are the unstrained crystal's, and the bare levels the strained film's.", "hse06_gap_eV": 3.28, "r2scan_rvv10_gap_without_spin_orbit_coupling_eV": 2.74, "spin_orbit_coupling_included": true, "bare_ionisation_energy_eV": 5.38, "bare_electron_affinity_eV": 2.09}, "fit": "3 cells of KLuS₂(10-14) on 4 of PbO(100), with [12-3-1] along [001], in 104.0 Å² and 212 atoms; the film is strained by +3.1% and +0.0% in the plane and −0.4% along its normal", "values": {"valence_offset_eV": -0.03, "conduction_offset_eV": 0.35, "work_of_separation_J_per_m2": 0.32, "shortest_distance_across_A": 3.42, "interface_dipole_eV": -0.1, "alignment": "between types I and II, as the two valence edges are nearly level"}, "standard_errors": {}, "definitions": {"valence_offset_eV": "The film's valence edge less the substrate's.", "conduction_offset_eV": "The film's conduction edge less the substrate's.", "work_of_separation_J_per_m2": "The energy to part the interface into two relaxed slabs, with the film still strained.", "shortest_distance_across_A": "The shortest distance between an atom of the substrate and one of the film.", "interface_dipole_eV": "How far joining raises the film's levels against the substrate's, from where a common vacuum level puts them."}, "search": ["the learned potential PET-MAD, with D3's dispersion, relaxed 32 placings, and has a work of separation of 0.34 J/m² for this one", "PbO ends, before relaxing and in one cell of its face, in Pb₂, O₂ at 0.6 Å, O₂ at 2.2 Å, Pb₂ at 2.7 Å", "KLuS₂ ends, before relaxing and in one cell of its face, in KLuS, S at 0.4 Å, KLuS at 3.0 Å"], "other_endings": [], "bonding": "shortest distance across 3.42 Å (S–Pb, the film's atom first); contacts within 1.17 times their covalent radii and 0.7 Å of both atoms' shortest: Lu–Pb 1.9 per nm² at 3.53–3.55 Å, K–Pb 5.8 per nm² at 3.66–3.91 Å", "structure": {"cell_A": [[-9.448, 0.0, 0.0], [-4.724, -11.004, 0.0], [0.0, 0.0, 56.0]], "symbols": "Pb Pb O O O O Pb Pb Pb Pb O O O O Pb Pb Pb Pb O O O O Pb Pb Pb Pb O O O O Pb Pb Pb Pb O O O O Pb Pb Pb Pb O O O O Pb Pb Pb Pb O O O O Pb Pb Pb Pb O O O O Pb Pb Pb Pb O O O O Pb Pb Pb Pb O O O O Pb Pb Pb Pb O O O O Pb Pb Pb Pb O O O O Pb Pb Pb Pb O O O O Pb Pb Pb Pb O O O O Pb Pb Pb Pb O O O O Pb Pb Pb Pb O O O O Pb Pb S K Lu S S K Lu S S K Lu S S K Lu S S K Lu S S K Lu S S K Lu S S K Lu S S K Lu S S K Lu S S K Lu S S K Lu S S K Lu S S K Lu S S K Lu S S K Lu S S K Lu S S K Lu S S K Lu S S K Lu S S K Lu S", "substrate_atoms": 128, "positions_from_the_learned_potential_A": [[-5.89, -2.71, 7.38], [-8.25, -0.08, 7.38], [-5.89, -0.52, 7.94], [-8.25, -2.27, 7.94], [-8.26, -5.02, 9.53], [-5.89, -3.28, 9.54], [-8.25, -2.83, 10.1], [-5.89, -5.46, 10.1], [-5.9, -2.69, 13.31], [-8.27, -0.06, 13.31], [-5.9, -0.5, 13.88], [-8.27, -2.25, 13.88], [-8.27, -5.0, 15.47], [-5.9, -3.25, 15.47], [-8.27, -2.81, 16.04], [-5.9, -5.44, 16.04], [-5.9, -2.69, 19.22], [-8.27, -0.06, 19.22], [-5.9, -0.5, 19.79], [-8.27, -2.25, 19.79], [-8.27, -5.0, 21.39], [-5.9, -3.25, 21.39], [-8.27, -2.81, 21.96], [-5.9, -5.44, 21.96], [-5.93, -2.75, 25.14], [-8.28, -0.13, 25.11], [-5.93, -0.57, 25.71], [-8.27, -2.31, 25.68], [-8.22, -5.02, 27.34], [-5.87, -3.29, 27.31], [-8.27, -2.82, 27.89], [-5.95, -5.44, 27.94], [-1.17, -2.71, 7.38], [-3.53, -0.08, 7.38], [-1.17, -0.52, 7.94], [-3.53, -2.27, 7.94], [-3.53, -5.02, 9.53], [-10.62, -3.28, 9.54], [-3.53, -2.83, 10.1], [-10.61, -5.46, 10.1], [-1.18, -2.69, 13.31], [-3.54, -0.06, 13.31], [-1.18, -0.5, 13.88], [-3.54, -2.25, 13.88], [-3.54, -5.0, 15.47], [-10.63, -3.25, 15.47], [-3.54, -2.81, 16.04], [-10.63, -5.44, 16.04], [-1.18, -2.69, 19.22], [-3.54, -0.06, 19.22], [-1.18, -0.5, 19.79], [-3.54, -2.25, 19.79], [-3.54, -5.0, 21.39], [-10.63, -3.25, 21.39], [-3.54, -2.81, 21.96], [-10.63, -5.44, 21.96], [-10.63, -2.78, 25.17], [-3.57, -0.12, 25.17], [-1.19, -0.58, 25.66], [-3.54, -2.3, 25.7], [-3.51, -5.03, 27.37], [-10.59, -3.3, 27.37], [-3.59, -2.83, 27.87], [-10.65, -5.48, 27.9], [-5.89, -8.22, 7.38], [-8.25, -5.58, 7.38], [-5.89, -6.03, 7.94], [-8.25, -7.77, 7.94], [-8.26, -10.52, 9.53], [-5.89, -8.78, 9.54], [-8.25, -8.33, 10.1], [-5.89, -10.97, 10.1], [-5.9, -8.2, 13.31], [-8.27, -5.56, 13.31], [-5.9, -6.01, 13.88], [-8.27, -7.75, 13.88], [-8.27, -10.5, 15.47], [-5.9, -8.76, 15.47], [-8.27, -8.31, 16.04], [-5.9, -10.95, 16.04], [-5.9, -8.2, 19.22], [-8.27, -5.56, 19.22], [-5.9, -6.01, 19.79], [-8.27, -7.75, 19.79], [-8.27, -10.5, 21.39], [-5.9, -8.76, 21.39], [-8.27, -8.31, 21.96], [-5.9, -10.95, 21.96], [-5.9, -8.24, 25.19], [-8.27, -5.63, 25.2], [-5.91, -6.06, 25.82], [-8.28, -7.82, 25.76], [-8.35, -10.58, 27.36], [-5.95, -8.85, 27.32], [-8.25, -8.4, 27.89], [-1.16, -0.06, 27.84], [-10.62, -8.22, 7.38], [-3.53, -5.58, 7.38], [-10.62, -6.03, 7.94], [-3.53, -7.77, 7.94], [-12.98, -10.52, 9.53], [-10.62, -8.78, 9.54], [-12.98, -8.33, 10.1], [-10.61, -10.97, 10.1], [-10.63, -8.2, 13.31], [-3.54, -5.56, 13.31], [-10.63, -6.01, 13.88], [-3.54, -7.75, 13.88], [-12.99, -10.5, 15.47], [-10.63, -8.76, 15.47], [-12.99, -8.31, 16.04], [-10.63, -10.95, 16.04], [-10.63, -8.2, 19.22], [-3.54, -5.56, 19.22], [-10.63, -6.01, 19.79], [-3.54, -7.75, 19.79], [-12.99, -10.5, 21.39], [-10.63, -8.76, 21.39], [-12.99, -8.31, 21.96], [-10.63, -10.95, 21.96], [-10.66, -8.26, 25.22], [-3.58, -5.61, 25.23], [-10.62, -6.06, 25.78], [-3.56, -7.79, 25.84], [-13.05, -10.57, 27.28], [-10.72, -8.84, 27.37], [-13.02, -8.43, 27.94], [-5.95, -0.03, 27.88], [-8.71, -9.07, 48.62], [-8.76, -2.44, 48.62], [-4.75, -0.57, 48.21], [-11.98, -10.51, 48.26], [-4.85, -0.63, 45.65], [-1.79, -1.36, 45.59], [-12.09, -10.56, 45.59], [-8.24, -2.13, 45.41], [-12.05, -10.53, 42.89], [-4.28, -0.3, 42.7], [-8.22, -2.13, 42.7], [-1.24, -1.08, 42.51], [-8.2, -2.13, 40.02], [-11.46, -10.24, 39.82], [-1.22, -1.07, 39.82], [-3.69, -0.01, 39.63], [-1.2, -1.07, 37.14], [-7.6, -1.85, 36.95], [-3.67, -0.01, 36.95], [-10.86, -9.96, 36.76], [-3.65, -0.02, 34.23], [-0.64, -0.78, 34.06], [-10.82, -9.93, 34.07], [-7.02, -1.51, 33.97], [-10.9, -9.96, 31.39], [-9.43, -7.04, 31.06], [-3.96, -8.88, 31.41], [-9.43, -0.4, 31.06], [-2.41, -1.73, 48.62], [-7.19, -6.11, 48.62], [-3.17, -4.24, 48.21], [-5.68, -3.17, 48.26], [-3.28, -4.3, 45.65], [-9.66, -5.03, 45.59], [-5.79, -3.23, 45.59], [-6.66, -5.8, 45.41], [-5.75, -3.19, 42.89], [-2.71, -3.97, 42.7], [-6.65, -5.8, 42.7], [-9.12, -4.74, 42.51], [-6.62, -5.8, 40.02], [-5.16, -2.91, 39.82], [-9.09, -4.74, 39.82], [-2.12, -3.68, 39.63], [-9.07, -4.74, 37.14], [-6.03, -5.51, 36.95], [-2.09, -3.68, 36.95], [-4.56, -2.62, 36.76], [-2.08, -3.68, 34.23], [-8.52, -4.45, 34.07], [-4.53, -2.6, 34.06], [-5.46, -5.19, 33.99], [-4.63, -2.66, 31.39], [-7.87, -10.76, 30.96], [-7.1, -1.56, 31.39], [-7.89, -4.1, 31.06], [-10.29, -5.4, 48.62], [-5.61, -9.78, 48.62], [-11.04, -7.91, 48.21], [-4.1, -6.84, 48.26], [-11.15, -7.97, 45.65], [-8.09, -8.7, 45.59], [-4.21, -6.9, 45.59], [-5.09, -9.46, 45.41], [-4.17, -6.86, 42.89], [-10.58, -7.64, 42.7], [-5.07, -9.47, 42.7], [-7.54, -8.41, 42.51], [-5.05, -9.47, 40.02], [-3.58, -6.57, 39.82], [-7.52, -8.41, 39.82], [-9.99, -7.35, 39.63], [-7.49, -8.4, 37.14], [-4.46, -9.18, 36.95], [-9.97, -7.35, 36.95], [-2.99, -6.29, 36.76], [-9.95, -7.35, 34.24], [-6.94, -8.14, 34.08], [-2.95, -6.26, 34.07], [-3.87, -8.85, 33.99], [-3.05, -6.29, 31.39], [-1.56, -3.35, 31.0], [-5.55, -5.27, 31.41], [-6.32, -7.79, 31.09]], "relaxed_positions_A": [[-5.89, -2.71, 7.38], [-8.25, -0.08, 7.38], [-5.89, -0.52, 7.94], [-8.25, -2.27, 7.94], [-8.26, -5.02, 9.53], [-5.89, -3.28, 9.54], [-8.25, -2.83, 10.1], [-5.89, -5.46, 10.1], [-5.9, -2.69, 13.31], [-8.27, -0.06, 13.31], [-5.9, -0.5, 13.88], [-8.27, -2.25, 13.88], [-8.27, -5.0, 15.47], [-5.9, -3.25, 15.47], [-8.27, -2.81, 16.04], [-5.9, -5.44, 16.04], [-5.9, -2.69, 19.22], [-8.27, -0.06, 19.22], [-5.9, -0.5, 19.79], [-8.27, -2.25, 19.79], [-8.27, -5.0, 21.39], [-5.9, -3.25, 21.39], [-8.27, -2.81, 21.96], [-5.9, -5.44, 21.96], [-5.92, -2.74, 25.13], [-8.28, -0.13, 25.11], [-5.93, -0.57, 25.7], [-8.27, -2.31, 25.66], [-8.22, -5.03, 27.33], [-5.87, -3.29, 27.29], [-8.26, -2.83, 27.88], [-5.94, -5.45, 27.93], [-1.17, -2.71, 7.38], [-3.53, -0.08, 7.38], [-1.17, -0.52, 7.94], [-3.53, -2.27, 7.94], [-3.53, -5.02, 9.53], [-10.62, -3.28, 9.54], [-3.53, -2.83, 10.1], [-10.61, -5.46, 10.1], [-1.18, -2.69, 13.31], [-3.54, -0.06, 13.31], [-1.18, -0.5, 13.88], [-3.54, -2.25, 13.88], [-3.54, -5.0, 15.47], [-10.63, -3.25, 15.47], [-3.54, -2.81, 16.04], [-10.63, -5.44, 16.04], [-1.18, -2.69, 19.22], [-3.54, -0.06, 19.22], [-1.18, -0.5, 19.79], [-3.54, -2.25, 19.79], [-3.54, -5.0, 21.39], [-10.63, -3.25, 21.39], [-3.54, -2.81, 21.96], [-10.63, -5.44, 21.96], [-10.63, -2.77, 25.16], [-3.56, -0.11, 25.17], [-1.18, -0.59, 25.66], [-3.55, -2.3, 25.71], [-3.51, -5.04, 27.35], [-10.59, -3.3, 27.34], [-3.58, -2.83, 27.86], [-10.64, -5.48, 27.9], [-5.89, -8.22, 7.38], [-8.25, -5.58, 7.38], [-5.89, -6.03, 7.94], [-8.25, -7.77, 7.94], [-8.26, -10.52, 9.53], [-5.89, -8.78, 9.54], [-8.25, -8.33, 10.1], [-5.89, -10.97, 10.1], [-5.9, -8.2, 13.31], [-8.27, -5.56, 13.31], [-5.9, -6.01, 13.88], [-8.27, -7.75, 13.88], [-8.27, -10.5, 15.47], [-5.9, -8.76, 15.47], [-8.27, -8.31, 16.04], [-5.9, -10.95, 16.04], [-5.9, -8.2, 19.22], [-8.27, -5.56, 19.22], [-5.9, -6.01, 19.79], [-8.27, -7.75, 19.79], [-8.27, -10.5, 21.39], [-5.9, -8.76, 21.39], [-8.27, -8.31, 21.96], [-5.9, -10.95, 21.96], [-5.9, -8.24, 25.19], [-8.27, -5.62, 25.19], [-5.92, -6.07, 25.81], [-8.28, -7.82, 25.75], [-8.34, -10.57, 27.35], [-5.95, -8.84, 27.31], [-8.23, -8.4, 27.89], [-1.14, -0.06, 27.84], [-10.62, -8.22, 7.38], [-3.53, -5.58, 7.38], [-10.62, -6.03, 7.94], [-3.53, -7.77, 7.94], [-12.98, -10.52, 9.53], [-10.62, -8.78, 9.54], [-12.98, -8.33, 10.1], [-10.61, -10.97, 10.1], [-10.63, -8.2, 13.31], [-3.54, -5.56, 13.31], [-10.63, -6.01, 13.88], [-3.54, -7.75, 13.88], [-12.99, -10.5, 15.47], [-10.63, -8.76, 15.47], [-12.99, -8.31, 16.04], [-10.63, -10.95, 16.04], [-10.63, -8.2, 19.22], [-3.54, -5.56, 19.22], [-10.63, -6.01, 19.79], [-3.54, -7.75, 19.79], [-12.99, -10.5, 21.39], [-10.63, -8.76, 21.39], [-12.99, -8.31, 21.96], [-10.63, -10.95, 21.96], [-10.65, -8.26, 25.21], [-3.56, -5.62, 25.22], [-10.63, -6.07, 25.77], [-3.56, -7.79, 25.83], [-13.04, -10.58, 27.27], [-10.71, -8.83, 27.36], [-13.02, -8.43, 27.93], [-5.94, -0.02, 27.88], [-8.72, -9.07, 48.63], [-8.77, -2.44, 48.62], [-4.75, -0.57, 48.22], [-11.98, -10.51, 48.27], [-4.86, -0.63, 45.65], [-1.8, -1.36, 45.59], [-12.09, -10.56, 45.59], [-8.24, -2.13, 45.41], [-12.05, -10.52, 42.89], [-4.29, -0.3, 42.7], [-8.23, -2.13, 42.7], [-1.25, -1.07, 42.51], [-8.2, -2.13, 40.02], [-11.46, -10.24, 39.83], [-1.23, -1.07, 39.83], [-3.7, -0.01, 39.64], [-1.2, -1.07, 37.15], [-7.61, -1.84, 36.95], [-3.67, -0.01, 36.95], [-10.87, -9.96, 36.76], [-3.67, -0.03, 34.24], [-0.65, -0.78, 34.07], [-10.82, -9.92, 34.08], [-7.02, -1.51, 33.98], [-10.91, -9.96, 31.39], [-9.44, -7.05, 31.07], [-3.95, -8.87, 31.43], [-9.42, -0.39, 31.05], [-2.42, -1.73, 48.63], [-7.19, -6.11, 48.62], [-3.18, -4.24, 48.22], [-5.68, -3.17, 48.27], [-3.29, -4.3, 45.65], [-9.67, -5.03, 45.59], [-5.79, -3.22, 45.59], [-6.67, -5.79, 45.41], [-5.75, -3.19, 42.89], [-2.72, -3.96, 42.7], [-6.65, -5.8, 42.7], [-9.12, -4.74, 42.51], [-6.63, -5.79, 40.02], [-5.16, -2.9, 39.83], [-9.1, -4.74, 39.83], [-2.12, -3.68, 39.64], [-9.08, -4.73, 37.15], [-6.04, -5.51, 36.95], [-2.1, -3.68, 36.95], [-4.57, -2.62, 36.76], [-2.09, -3.69, 34.24], [-8.52, -4.45, 34.08], [-4.53, -2.6, 34.08], [-5.45, -5.18, 33.99], [-4.65, -2.67, 31.39], [-7.88, -10.76, 30.98], [-7.09, -1.55, 31.42], [-7.89, -4.09, 31.04], [-10.29, -5.4, 48.63], [-5.62, -9.78, 48.62], [-11.05, -7.91, 48.22], [-4.11, -6.84, 48.27], [-11.16, -7.97, 45.65], [-8.1, -8.7, 45.59], [-4.22, -6.89, 45.59], [-5.09, -9.46, 45.41], [-4.18, -6.86, 42.89], [-10.59, -7.63, 42.7], [-5.08, -9.47, 42.7], [-7.55, -8.41, 42.51], [-5.05, -9.46, 40.02], [-3.59, -6.57, 39.83], [-7.52, -8.41, 39.83], [-10.0, -7.35, 39.64], [-7.5, -8.4, 37.15], [-4.46, -9.18, 36.95], [-9.97, -7.35, 36.95], [-3.0, -6.29, 36.76], [-9.96, -7.35, 34.25], [-6.95, -8.14, 34.08], [-2.96, -6.25, 34.08], [-3.86, -8.84, 33.99], [-3.06, -6.28, 31.4], [-1.56, -3.36, 31.02], [-5.55, -5.27, 31.43], [-6.31, -7.78, 31.07]], "largest_force_eV_per_A": 0.049}, "run_times": ["structure search with the learned potential PET-MAD and D3 (212 atoms): 346 s on 16 vCPUs (AMD EPYC).", "r²SCAN+rVV10 potentials and edges of a bulk crystal in our DFT code (8 atoms): 3 s on 16 vCPUs (AMD EPYC).", "HSE06 band edges of a bulk crystal in our DFT code (8 atoms): 5 s on 16 vCPUs (AMD EPYC).", "r²SCAN+rVV10 potentials and edges of a bulk crystal in our DFT code (4 atoms): 3 s on 16 vCPUs (AMD EPYC).", "HSE06 band edges of a bulk crystal in our DFT code (4 atoms): 24 s on 16 vCPUs (AMD EPYC).", "r²SCAN+rVV10 relaxation of a slab in our DFT code, 2 runs (84 to 212 atoms): 179 to 2,203 s each on 16 vCPUs (Intel Xeon).", "r²SCAN+rVV10 single point of a slab in our DFT code (212 atoms): 392 s on 60 vCPUs (AMD EPYC).", "r²SCAN+rVV10 relaxation of a slab in our DFT code (128 atoms): 121 s on 16 vCPUs (Intel Xeon).", "r²SCAN+rVV10 single point of a slab in our DFT code (128 atoms): 98 s on 16 vCPUs (Intel Xeon).", "r²SCAN+rVV10 single point of a slab in our DFT code (84 atoms): 148 s on 16 vCPUs (Intel Xeon)."]}